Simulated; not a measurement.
{"subject": "Segregation of Ge to the Σ17 (410)[001] symmetric tilt boundary of Cu (fcc)", "series": ["Guests at the Σ17 (410)[001] symmetric tilt boundary of Cu (fcc), in which the guest changes", "Ge at the grain boundaries of Cu (fcc), in which the boundary changes", "Ge at the Σ17 (410)[001] symmetric tilt boundary of fcc metals, in which the host changes"], "method": "Plane-wave PAW r²SCAN, at a cutoff of 450 eV, with no spin–orbit coupling, zero-point energy or entropy. The periodic cell has 162 sites and one guest for every 0.79 nm² of the boundary, 9.1 Å from its images. Its size is fixed, and its second boundary, whose atoms are held, is 12.0 Å away. The learned potential PET-MAD proposed forms at the boundary from 24 starts. r²SCAN relaxed 6 of those forms, mostly the likeliest to be lowest. The perfect crystal, in a cell of 108 sites, was searched likewise. The starts had the guest both on sites and in holes, and an atom that it replaces goes to the perfect crystal. A guest beside a vacancy wasn't tried, and a large one may lie lower there. Relaxations ran to 0.015 eV/Å, looser than the program's default, on 4 k-points with a Gaussian smearing of 0.25 eV. Each energy is a single point on 32 k-points, at a smearing of 0.15 eV, with a search for lower electronic states, extrapolated to no smearing. In those the program solves a few k-points and interpolates to the rest, which isn't its default, and the search's trials take a coarser mesh. The other cells' meshes are about as dense. The other methods are such single points on r²SCAN's lowest structures, scaled to their own volume of Cu: PBEsol (360 eV, lengths × 0.9964) and RPBE (360 eV, lengths × 1.0269). Neighbours are an element's atoms up to 1.25 times as far as its nearest. A segregation energy is a form's energy less that of the guest's lowest form in the perfect crystal, so a negative one means that the boundary binds it. Whether the guest would dissolve or precipitate isn't tested.", "known_errors": "In our tests on 14 cases in metals, twice the area moved the lowest segregation energy by 0.04 eV on average (6% of the mean size, and at most 0.20 eV), and the change in the work of separation by 0.05 eV on average (5% of the mean size, and at most 0.39 eV). Harder searches on other potentials found a form over 0.05 eV lower, in the bulk or at the boundary, in none of 40 random cases, and on the faces in 1 of 40.", "lab_check": "This sort missed its lab check, of segregation energies in metals. Differences between guests' enthalpies in one metal were off by 0.43 eV, or 139% of their measured size. The median of three of our higher-energy boundaries stood for a polycrystal. Ours is the lowest site's energy at 0 K, while a measurement is made hot, and averages over many sites.", "clean_boundary": {"method": "r²SCAN", "crystal": "fcc", "sigma": 17, "disorientation_deg": 28.07, "energy_J_m2": 0.984, "excess_volume_A": 0.25, "work_of_separation_J_m2": 2.79, "roomiest_hole_radius_A": 2.03, "roomiest_hole_radius_in_the_bulk_A": 1.79, "repeat_in_coincidence_cells": 1, "found_by": "A search of 1,750 trials on interatomic potentials, ranked by the learned PET-MAD, varied the grains' slide, the boundary's number of atoms and its repeat, at the crystal's composition. r²SCAN relaxed the lowest candidates, and this is the lowest of those that ended soundly, or the simplest that ties with it."}, "in_the_perfect_crystal": [{"form": "in place of Cu", "r²SCAN": {"site_without_the_guest": {"neighbours": "12 Cu at a mean 2.53 Å", "Voronoi_volume_A3": 11.4}, "guest_to_neighbours_A": {"Cu": [2.55, 2.55, 2.55, 2.55, 2.55, 2.55, 2.55, 2.55, 2.55, 2.55, 2.55, 2.55]}, "guest_Voronoi_volume_A3": 11.8, "largest_move_of_the_host_A": 0.03, "guest_Bader_charge_e": -0.03}}], "at_the_boundary": [{"form": "in place of Cu, 1.1 Å from the plane", "such_places_per_nm2": 7.59, "r²SCAN": {"site_without_the_guest": {"neighbours": "10 Cu at a mean 2.48 Å", "Voronoi_volume_A3": 11.9}, "guest_to_neighbours_A": {"Cu": [2.31, 2.38, 2.45, 2.45, 2.45, 2.52, 2.6, 2.6, 2.72, 2.73]}, "guest_Voronoi_volume_A3": 12.4, "largest_move_of_the_host_A": 0.13, "guest_Bader_charge_e": -0.04, "segregation_energy_eV": -0.38}}, {"form": "in place of Cu, on the plane (the tightest site)", "such_places_per_nm2": 3.79, "r²SCAN": {"site_without_the_guest": {"neighbours": "10 Cu at a mean 2.42 Å", "Voronoi_volume_A3": 10.8}, "guest_to_neighbours_A": {"Cu": [2.38, 2.39, 2.41, 2.41, 2.41, 2.41, 2.46, 2.46, 2.56, 2.56]}, "guest_Voronoi_volume_A3": 11.1, "largest_move_of_the_host_A": 0.04, "guest_Bader_charge_e": -0.06, "segregation_energy_eV": -0.18}}, {"form": "in place of Cu, 2.2 Å from the plane", "such_places_per_nm2": 7.59, "r²SCAN": {"site_without_the_guest": {"neighbours": "12 Cu at a mean 2.58 Å", "Voronoi_volume_A3": 11.9}, "guest_to_neighbours_A": {"Cu": [2.37, 2.45, 2.45, 2.54, 2.55, 2.55, 2.57, 2.61, 2.62, 2.64]}, "guest_Voronoi_volume_A3": 12.5, "largest_move_of_the_host_A": 0.25, "guest_Bader_charge_e": -0.04, "segregation_energy_eV": -0.16}}, {"form": "in place of Cu, on the plane (the roomiest site)", "such_places_per_nm2": 3.79, "r²SCAN": {"site_without_the_guest": {"neighbours": "14 Cu at a mean 2.78 Å", "Voronoi_volume_A3": 14.5}, "guest_to_neighbours_A": {"Cu": [2.58, 2.58, 2.61, 2.62, 2.64, 2.65, 2.89, 2.9, 2.91, 2.95, 2.96, 2.97, 2.98, 3.05]}, "guest_Voronoi_volume_A3": 14.8, "largest_move_of_the_host_A": 0.08, "guest_Bader_charge_e": 0.01, "segregation_energy_eV": -0.15}}, {"form": "in place of Cu, on the plane", "such_places_per_nm2": 3.79, "r²SCAN": {"site_without_the_guest": {"neighbours": "12 Cu at a mean 2.58 Å", "Voronoi_volume_A3": 12.3}, "guest_to_neighbours_A": {"Cu": [2.54, 2.54, 2.59, 2.59, 2.59, 2.59, 2.63, 2.63, 2.63, 2.64, 2.74, 2.74]}, "guest_Voronoi_volume_A3": 12.8, "largest_move_of_the_host_A": 0.08, "guest_Bader_charge_e": -0.07, "segregation_energy_eV": -0.12}}, {"form": "in place of Cu, 2.7 Å from the plane", "such_places_per_nm2": 7.59, "r²SCAN": {"site_without_the_guest": {"neighbours": "12 Cu at a mean 2.55 Å", "Voronoi_volume_A3": 11.6}, "guest_to_neighbours_A": {"Cu": [2.43, 2.43, 2.5, 2.53, 2.53, 2.54, 2.54, 2.55, 2.58, 2.61, 2.62]}, "guest_Voronoi_volume_A3": 12.0, "largest_move_of_the_host_A": 0.24, "guest_Bader_charge_e": -0.02, "segregation_energy_eV": -0.05}}], "lowest_form": {"segregation_energy_eV": {"r²SCAN": -0.38, "PBEsol": -0.36, "RPBE": -0.31}, "agreement": "The methods agree on the sign. In r²SCAN, PBEsol and RPBE the boundary binds the guest. They span 0.07 eV, or 18% of the largest."}, "cohesion": {"method": "The cell is parted at the weakest cut that was found for the clean boundary (others may be as weak) by 13 Å of vacuum, with a dipole correction, and relaxed. The change in the work of separation is the guest's energy on the faces less that in its lowest form at the boundary (Rice and Wang's measure), so a positive one strengthens it and a negative one embrittles it. This is ideal brittle parting, with no plasticity, and it matters only as far as the guest gathers there. r²SCAN relaxed 3 of the potential's forms on the faces.", "lab_check": "This sort passed its lab check, of the sign of a guest's effect on cohesion in metals. Most of those measurements are loose, and the size of the change is unchecked.", "with_the_guest_in_its_lowest_form_on_or_just_under_either_face": {"form": "added, 0.5 Å beyond the outermost plane of a face", "r²SCAN": {"guest_to_neighbours_A": {"Cu": [2.47, 2.47, 2.47, 2.49, 2.49, 2.5]}, "largest_move_of_the_host_A": 0.14, "guest_Bader_charge_e": -0.05, "change_in_work_function_eV": 0.15, "segregation_energy_eV": -0.98}, "change_in_work_of_separation_eV_per_guest": {"r²SCAN": -0.6, "PBEsol": -0.54, "RPBE": -0.44}, "at_this_coverage": {"r²SCAN": {"J_m2": -0.12, "percent_of_the_clean_work": -4.4}}, "agreement": "The methods agree on the sign. In r²SCAN, PBEsol and RPBE it lowers the work of separation of the boundary. They span 0.16 eV, or 27% of the largest."}, "with_the_guest_left_where_that_cut_finds_it": {"form": "in place of Cu, in the outermost plane of a face", "r²SCAN": {"site_without_the_guest": {"neighbours": "6 Cu at a mean 2.46 Å"}, "guest_to_neighbours_A": {"Cu": [2.48, 2.48, 2.49, 2.5, 2.5, 2.53]}, "largest_move_of_the_host_A": 0.07, "guest_Bader_charge_e": -0.02, "change_in_work_function_eV": 0.08, "segregation_energy_eV": -0.87}, "change_in_work_of_separation_eV_per_guest": {"r²SCAN": -0.5, "PBEsol": -0.46, "RPBE": -0.36}, "at_this_coverage": {"r²SCAN": {"J_m2": -0.1, "percent_of_the_clean_work": -3.6}}, "agreement": "The methods agree on the sign. In r²SCAN, PBEsol and RPBE it lowers the work of this parting, which isn't the easiest. They span 0.14 eV, or 28% of the largest."}}, "structure": {"about": "The lowest form at the boundary, relaxed in r²SCAN, in Å, from the guest outwards. The boundary is normal to z.", "cell": [[5.363, -7.371, 0.0], [5.363, 7.371, 0.0], [0.0, 0.0, 23.923]], "atoms": "Ge 0.00 0.00 0.00; Cu 0.00 0.04 2.31; Cu 0.00 -2.12 -1.09; Cu -1.80 -0.40 -1.61; Cu 1.80 -0.40 -1.60; Cu 0.00 2.17 1.14; Cu 0.00 1.42 -2.08; Cu -1.80 1.83 -0.40; Cu 1.81 1.83 -0.40; Cu 1.85 -1.58 1.24; Cu -1.84 -1.58 1.26; Cu 0.00 -0.80 -3.33; Cu 0.00 -3.40 1.15; Cu -3.60 0.03 -0.01; Cu 3.61 0.03 -0.01; Cu -1.79 1.83 2.69; Cu 1.80 1.83 2.69; Cu 0.00 3.66 -0.72; Cu 0.00 -2.10 3.36; Cu -1.79 -3.72 -0.72; Cu 1.79 -3.72 -0.72; Cu -1.79 -2.52 -2.90; Cu 1.79 -2.52 -2.90; Cu -3.59 0.05 2.31; Cu 3.59 0.05 2.31; Cu 1.79 0.96 -3.76; Cu -1.79 0.96 -3.76; Cu -3.58 -2.10 -1.06; Cu 3.58 -2.10 -1.06; Cu -1.79 -0.39 3.88; Cu 1.80 -0.39 3.89; Cu -3.58 2.18 1.14; Cu 3.58 2.18 1.14; Cu -3.58 1.41 -2.07; Cu 3.58 1.41 -2.07; Cu 1.79 3.16 -2.48; Cu -1.79 3.16 -2.48; Cu -1.78 3.97 1.14; Cu 1.78 3.97 1.14; Cu 0.00 1.42 4.35; Cu 0.00 3.65 3.00; Cu 0.00 -4.22 -2.48; Cu -3.58 -0.80 -3.31; Cu 3.58 -0.80 -3.31; Cu 0.00 2.71 -4.22; Cu 1.79 -3.71 3.00; Cu -1.79 -3.71 3.00; Cu 3.58 -2.10 3.33; Cu -3.58 -2.10 3.34; Cu 1.79 -1.22 -5.05; Cu -1.79 -1.21 -5.05; Cu 0.00 -2.94 -4.65; Cu 0.00 0.51 -5.48; Cu 0.00 -5.55 -0.40; Cu 0.00 -0.79 5.59; Cu 0.00 4.86 -2.89; Cu 3.58 1.43 4.36; Cu -3.58 1.42 4.36; Cu 0.00 5.82 1.16; Cu 1.79 3.17 4.77; Cu -1.79 3.17 4.77; Cu 1.79 -2.51 5.18; Cu -1.79 -2.51 5.18; Cu 0.00 -5.55 2.69; Cu 0.00 -4.21 4.77; Cu 1.79 0.96 6.04; Cu -1.79 0.96 6.04; Cu 1.79 -4.67 -4.22; Cu -1.79 -4.67 -4.22; Cu 3.57 0.51 -5.48; Cu -3.58 0.51 -5.48; Cu 1.78 2.26 -5.94; Cu -1.79 2.26 -5.94; Cu 1.78 4.43 -4.65; Cu -1.79 4.43 -4.65; Cu 3.58 -0.79 5.59; Cu -3.58 -0.79 5.59; Cu -0.01 -1.64 -6.80; Cu 0.00 2.71 6.50; Cu 0.00 4.86 5.16; Cu 0.00 6.97 -1.61; Cu 1.78 0.06 -7.21; Cu -1.79 0.06 -7.21; Cu 1.78 -3.36 -6.39; Cu 0.00 -6.41 -3.77; Cu -1.79 -3.35 -6.39; Cu 0.00 -2.93 6.92; Cu -0.01 4.01 -6.39; Cu 1.78 -1.21 7.33; Cu -1.79 -1.21 7.33; Cu 0.00 0.52 7.75; Cu -0.01 1.80 -7.62; Cu -0.01 -5.11 -5.94; Cu 3.57 -1.64 -6.80; Cu -3.58 -1.64 -6.80; Cu 0.00 6.15 -5.05; Cu 0.00 6.98 3.90; Cu 1.79 -4.66 6.50; Cu -1.79 -4.66 6.50; Cu 1.78 4.44 6.93; Cu -1.79 4.44 6.93; Cu 3.57 0.52 7.76; Cu -3.58 0.52 7.76; Cu 3.57 1.81 -7.62; Cu -3.58 1.81 -7.62; Cu 1.78 2.27 8.21; Cu -1.79 2.27 8.21; Cu 0.00 -6.41 6.05; Cu -0.01 -3.75 -8.09; Cu -0.01 -0.43 -8.97; Cu 1.78 3.62 -8.09; Cu -1.80 3.62 -8.09; Cu 1.78 -2.05 -8.63; Cu -1.79 -2.05 -8.63; Cu -0.01 -1.64 9.08; Cu 1.78 -3.35 8.67; Cu -1.80 -3.35 8.67; Cu -0.01 4.02 8.67; Cu 1.78 1.41 -9.29; Cu -1.80 1.41 -9.29; Cu 0.00 6.16 7.33; Cu 1.78 0.06 9.49; Cu -1.79 0.06 9.49; Cu 3.57 -0.43 -8.97; Cu -3.58 -0.43 -8.97; Cu -0.01 -5.10 8.21; Cu 3.57 -1.63 9.08; Cu -3.58 -1.63 9.08; Cu -0.01 1.81 9.90; Cu -0.01 5.33 -8.63; Cu -0.01 3.19 -9.67; Cu -0.01 -7.31 -7.21; Cu 3.57 1.81 9.90; Cu 1.78 -4.18 -9.67; Cu -3.58 1.81 9.90; Cu -1.80 -4.18 -9.67; Cu -0.01 1.05 -10.82; Cu 1.78 -0.75 -10.82; Cu -1.80 -0.75 -10.82; Cu -0.01 -3.75 10.37; Cu -0.01 -5.96 -9.29; Cu 1.78 3.62 10.37; Cu -0.01 -2.60 -10.82; Cu -1.79 3.62 10.37; Cu 1.78 -2.04 10.91; Cu -1.80 -2.04 10.91; Cu -0.01 -0.43 11.25; Cu 3.57 1.05 -10.82; Cu -3.58 1.05 -10.82; Cu 1.78 1.41 11.57; Cu -1.80 1.41 11.57; Cu 3.57 -0.43 11.25; Cu -3.58 -0.43 11.25; Cu 1.78 4.77 -10.82; Cu -1.80 4.77 -10.82; Cu -0.01 -7.31 9.49; Cu -0.01 5.33 10.91; Cu -0.01 3.19 11.95; Cu -0.01 6.62 -10.82; Cu 1.78 -4.18 11.95; Cu -1.80 -4.18 11.95; Cu -0.01 -5.96 11.57"}, "run_times": ["relaxations with the learned potential PET-MAD, which propose the guest's sites, 3 runs (108 to 162 atoms): 92 to 174 s each on 16 vCPUs (AMD EPYC, Intel Xeon).", "r²SCAN relaxation, 12 runs (108 to 162 atoms): 84 to 372 s each on 8 vCPUs (AMD EPYC, Intel Xeon).", "r²SCAN single point, with a search for lower electronic states, in the DFT code, 9 runs (108 to 163 atoms): 354 to 2,457 s each on 16 vCPUs (AMD EPYC, Intel Xeon).", "r²SCAN single point, with a search for lower electronic states, in the DFT code, 3 runs (108 to 162 atoms): 36 to 83 s each on one H200.", "PBEsol stresses of the perfect crystal, for its lattice, in the DFT code (1 atoms): 4 s on 16 vCPUs (AMD EPYC).", "PBEsol single point, with a search for lower electronic states, in the DFT code, 2 runs (108 atoms): 317 to 319 s each on 8 vCPUs (AMD EPYC).", "RPBE stresses of the perfect crystal, for its lattice, in the DFT code (1 atoms): 5 s on 16 vCPUs (AMD EPYC).", "RPBE single point, with a search for lower electronic states, in the DFT code, 2 runs (108 atoms): 344 to 466 s each on 8 vCPUs (AMD EPYC).", "PBEsol single point, with a search for lower electronic states, in the DFT code, 4 runs (162 to 163 atoms): 546 to 894 s each on 16 vCPUs (AMD EPYC, Intel Xeon).", "RPBE single point, with a search for lower electronic states, in the DFT code, 4 runs (162 to 163 atoms): 647 to 824 s each on 16 vCPUs (AMD EPYC, Intel Xeon).", "r²SCAN relaxation (162 atoms): 13 s on one H200.", "r²SCAN relaxation, 4 runs (162 to 163 atoms): 158 to 538 s each on 16 vCPUs (AMD EPYC, Intel Xeon).", "PBEsol single point, with a search for lower electronic states, in the DFT code (162 atoms): 30 s on one H200.", "RPBE single point, with a search for lower electronic states, in the DFT code (162 atoms): 32 s on one H200."]}